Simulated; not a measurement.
{"formula": "SrMg3(P2O7)2", "space_group": "P2_1/c", "property": "Bader charges", "method": {"name": "r²SCAN, with Bader's analysis of the density", "program": "our DFT code", "known_error": "In our tests on over 100 crystals, our DFT code's and VASP's mean charges of an element differed by 0.01 e in the median, and by about 0.3 e at most, in perchlorates, where our DFT code's match a calculation with all the electrons."}, "notes": ["A Bader charge is not an oxidation state: in a salt it's usually smaller, and in an alloy it also counts how the atoms share the space.", "Our own script averages the atoms' charges, and gives any maximum of the density on a bond between two like atoms of a non-metal or metalloid to those atoms.", "The remaining notes are on the crystal's structure and ground state.", "The gap in r²SCAN is typically 20 to 30% too narrow, by our tests."], "values": {"mean_charges_e": {"Sr": 1.72, "Mg": 1.78, "P": 3.88, "O": -1.61}, "mean_basin_volumes_Å3": {"Sr": 17.2, "Mg": 4.8, "P": 2.8, "O": 15.0}}, "structure": {"cell": {"a": 7.48, "b": 7.68, "c": 9.501, "beta": 112.17}, "sites": [["Sr", "2a", 0, 0, 0], ["Mg", "2b", 0.5, 0, 0], ["Mg", "4e", 0.3157, 0.124, 0.4719], ["P", "4e", 0.1046, 0.0586, 0.7015], ["P", "4e", 0.3873, 0.7048, 0.194], ["O", "4e", 0.0981, 0.5203, 0.8074], ["O", "4e", 0.1271, 0.1794, 0.5841], ["O", "4e", 0.1799, 0.6302, 0.1771], ["O", "4e", 0.2337, 0.1174, 0.8641], ["O", "4e", 0.3442, 0.6231, 0.6111], ["O", "4e", 0.4712, 0.5771, 0.1129], ["O", "4e", 0.4964, 0.711, 0.3648]], "relaxed_in": "r²SCAN", "starting_structure": "a guess, made by putting other elements into another crystal's structure, and relaxing or resizing it with learned potentials"}, "ground_state": {"method": "r²SCAN", "program": "our DFT code", "energy_above_hull_meV_per_atom": 0, "magnetic_order": "none"}, "run_times": {"this_property": ["Our DFT code, r²SCAN single point with Bader charges (44 atoms, 80 k-points): 30 s on 16 vCPUs (AMD EPYC)."]}}